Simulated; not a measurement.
{"material": "C2/m CuNbO₃(110) on Fm-3m BaS(100)", "family": "junctions of semiconductors and insulators", "design": {"substrate": "BaS", "film": "CuNbO3", "fit": 1}, "method": "One abrupt interface between two stoichiometric slabs in vacuum, at 0 K, with the film strained to the substrate. Indices are on the axes of each space group's standard setting. Each crystal was relaxed beforehand in r²SCAN+rVV10 in VASP. The learned potential PET-MAD ranked its faces and endings, and with D3 chose the arrangement, and but for magnetic metals and some other magnets set the film's thinning and inner displacements and each slab's far face, which DFT holds as they are. r²SCAN+rVV10 in our DFT code (PAW, 480 eV, dipole correction) relaxed up to 6 Å on each side of the interface, and the same atoms of each slab alone, for up to three pairs of endings. The values are those of the pair with the highest work of separation less the cost of its two cuts, which is the potential's less what the bare slabs gain in DFT. Band edges are those of the unstrained bulk crystals in HSE06, plus any spin–orbit shift from r²SCAN in VASP, lined up by the atoms' potentials in each slab's middle, and followed to the interface along any field there.", "check_against_measurements": {"summary": "The valence offsets were compared with published measurements on 103 pairs, whatever face was measured, and the conduction offsets on 40, many of them derived from measured gaps. They were 0.91 and 0.93 eV off (root mean square). Half of the valence offsets were within 0.38 eV, but 19 missed by over 1 eV, and the worst by 3.9 eV. Sorted afterwards, those with a face that is said to be made neutral by a partly filled plane, or with a warning of a field, did no better than predicting no change, and those with a gap of over 6 eV were about 1.2 eV off. The work and the dipole are unchecked. About a fifth of the library was added after this comparison: most of its magnets, ordered alloys and semimetals, every crystal of over 24 atoms, and those with Pr, Nd or a noble gas.", "properties": {"valence offset": {"bar": "missed, with a mean error in a change of 0.92 eV, against a bar of 0.35 and 1.76 for predicting no change", "least_change_taken_as_resolved": "0.95 eV"}, "conduction offset": {"bar": "missed, with a mean error in a change of 0.70 eV, against a bar of 0.35 and 1.42 for predicting no change", "least_change_taken_as_resolved": "0.95 eV"}}}, "known_limit": "Our DFT code often warns that a k-mesh, which is shifted off Γ, lacks the crystal's symmetry. For 107 bulk crystals with that warning, the HSE06 gaps were within 0.1 eV of VASP's. Its effect on the slabs is untested.", "warnings": ["Nothing tests how far the two crystals would react in time, or whether this interface could be grown. Other faces, endings or oxygen contents can give very different values."], "caution": "Some of these results are doubtful; see the notes after them.", "substrate": {"formula": "BaS", "space_group": "Fm-3m", "lattice_lengths_A": [6.388, 6.388, 6.388], "face": "(100)", "cells_in_the_ending": 1, "outer_planes_before_relaxing": "BaS, BaS at 3.2 Å", "on_the_relaxed_bare_face": "each element's outermost atom lies at a depth of 0.0 Å for Ba and 0.0 Å for S", "hse06_gap_eV": 3.07, "r2scan_rvv10_gap_without_spin_orbit_coupling_eV": 2.5, "spin_orbit_coupling_included": true, "bare_ionisation_energy_eV": 4.92, "bare_electron_affinity_eV": 1.86}, "film": {"formula": "CuNbO3", "space_group": "C2/m", "lattice_lengths_A": [9.458, 8.445, 6.685], "face": "(110)", "cells_in_the_ending": 1, "outer_planes_before_relaxing": "O, CuO at 0.5 Å, CuNbO at 0.9 Å, NbO at 1.2 Å", "on_the_relaxed_bare_face": "each element's outermost atom lies at a depth of 0.0 Å for O, 0.7 Å for Cu and 1.1 Å for Nb", "note": "The lattice lengths are the unstrained crystal's, and the bare levels the strained film's.", "hse06_gap_eV": 2.24, "r2scan_rvv10_gap_without_spin_orbit_coupling_eV": 1.28, "spin_orbit_coupling_included": true, "bare_ionisation_energy_eV": 6.77, "bare_electron_affinity_eV": 4.53}, "fit": "1 cell of CuNbO₃(110) on 2 of BaS(100), with [001] along [001], in 40.8 Å² and 104 atoms; the film is strained by +1.1% and −4.7% in the plane and +2.5% along its normal", "values": {"valence_offset_eV": 0.33, "conduction_offset_eV": -0.5, "work_of_separation_J_per_m2": 1.17, "shortest_distance_across_A": 2.61, "interface_dipole_eV": 2.18, "alignment": "straddling (type I), with the lower conduction edge in CuNbO₃ and the higher valence edge in CuNbO₃"}, "standard_errors": {}, "definitions": {"valence_offset_eV": "The film's valence edge less the substrate's.", "conduction_offset_eV": "The film's conduction edge less the substrate's.", "work_of_separation_J_per_m2": "The energy to part the interface into two relaxed slabs, with the film still strained.", "shortest_distance_across_A": "The shortest distance between an atom of the substrate and one of the film.", "interface_dipole_eV": "How far joining raises the film's levels against the substrate's, from where a common vacuum level puts them."}, "search": ["the learned potential PET-MAD, with D3's dispersion, relaxed 32 placings of 2 pairs of endings, and has a work of separation of 1.19 J/m² for this one", "BaS ends, before relaxing and in one cell of its face, in BaS, BaS at 3.2 Å", "CuNbO₃ ends, before relaxing and in one cell of its face, in O, CuO at 0.5 Å, CuNbO at 0.9 Å, NbO at 1.2 Å"], "other_endings": ["in the same DFT with CuNbO₃ ending in O, O at 0.9 Å, CuNbO at 1.4 Å, NbO at 1.7 Å, which ranks 0.18 J/m² behind: valence offset +0.00 eV, conduction offset −0.83 eV, dipole +2.15 eV and work of separation 0.93 J/m², with a bare ionisation energy of 7.07 eV for CuNbO₃ and Nb–S nearest across (its joined cell's furthest atom, of O, moved 0.66 Å)"], "bonding": "shortest distance across 2.61 Å (Nb–S, the film's atom first); contacts within 1.17 times their covalent radii and 0.7 Å of both atoms' shortest: Nb–S 4.9 per nm² at 2.61–2.71 Å, O–Ba 9.8 per nm² at 2.65–2.89 Å", "structure": {"cell_A": [[4.517, 4.517, 0.0], [-4.517, 4.517, 0.0], [0.0, 0.0, 56.0]], "symbols": "Ba S Ba S Ba S Ba S Ba S Ba S Ba S Ba S Ba S Ba S Ba S Ba S O O Cu Nb O Cu Nb O O O O O O Nb Cu O Nb Cu O O O O Cu Nb O Cu Nb O O O O O O Nb Cu O Nb Cu O O O O Cu Nb O Cu Nb O O O O O O Nb Cu O Nb Cu O O O O Cu Nb O Cu Nb O O O O O O Nb Cu O Nb Cu O O", "substrate_atoms": 24, "positions_from_the_learned_potential_A": [[-2.26, 6.78, 6.65], [-4.51, 4.52, 6.65], [0.0, 0.0, 9.79], [2.26, 2.26, 9.78], [2.26, 2.26, 13.0], [0.0, 0.0, 13.0], [0.0, 0.0, 16.19], [2.26, 2.26, 16.19], [2.27, 2.29, 19.33], [-4.47, 4.53, 19.39], [-4.35, 4.59, 22.72], [2.36, 2.52, 22.33], [-2.26, 2.26, 6.65], [0.0, 4.52, 6.65], [0.0, 4.52, 9.79], [-2.26, 2.26, 9.78], [2.26, 6.78, 13.0], [0.0, 4.52, 13.0], [0.0, 4.52, 16.19], [2.26, 6.78, 16.19], [2.24, 6.72, 19.45], [-0.04, 4.5, 19.37], [-0.19, 4.5, 22.59], [2.22, 6.61, 22.7], [-0.34, 7.47, 49.35], [0.36, 4.85, 48.92], [-3.34, 3.64, 48.67], [-1.08, 6.25, 48.21], [1.7, 2.49, 48.2], [2.01, 5.58, 48.78], [-0.06, 3.24, 47.89], [-1.81, 4.35, 47.98], [-0.89, 1.75, 48.46], [-0.48, 6.56, 46.49], [0.18, 3.48, 46.0], [-3.89, 4.33, 45.23], [1.55, 5.89, 44.83], [0.02, 7.24, 44.72], [-2.32, 4.69, 44.46], [2.67, 3.3, 44.48], [0.97, 4.03, 44.36], [-1.42, 1.95, 44.03], [-0.7, 5.21, 43.84], [0.24, 2.46, 43.42], [0.26, 7.28, 42.7], [1.17, 4.53, 42.27], [-2.62, 3.26, 42.06], [-0.5, 5.71, 41.75], [-2.23, 6.4, 41.71], [2.74, 5.13, 41.62], [0.48, 2.54, 41.39], [-1.07, 3.85, 41.29], [-0.23, 0.99, 40.82], [0.08, 6.13, 40.03], [1.03, 3.21, 39.63], [-3.17, 3.82, 38.83], [2.18, 5.49, 38.36], [0.62, 6.8, 38.27], [-1.63, 4.23, 38.04], [-1.18, 7.45, 37.94], [1.61, 3.63, 37.91], [-0.79, 1.56, 37.59], [-0.06, 4.81, 37.39], [0.85, 2.06, 36.97], [0.87, 6.88, 36.24], [1.78, 4.12, 35.81], [-2.01, 2.86, 35.6], [0.11, 5.31, 35.29], [-1.62, 5.99, 35.25], [3.34, 4.72, 35.16], [1.09, 2.13, 34.93], [-0.46, 3.44, 34.84], [0.37, 0.59, 34.36], [0.69, 5.72, 33.57], [1.64, 2.8, 33.17], [-2.56, 3.42, 32.38], [2.79, 5.08, 31.91], [1.23, 6.39, 31.82], [-1.02, 3.82, 31.58], [-0.57, 7.04, 31.49], [2.22, 3.22, 31.46], [-0.18, 1.16, 31.14], [0.55, 4.4, 30.93], [1.46, 1.65, 30.51], [1.48, 6.47, 29.78], [2.42, 3.72, 29.35], [-1.38, 2.43, 29.13], [0.76, 4.9, 28.83], [-1.0, 5.5, 28.89], [4.0, 4.39, 28.72], [-2.69, 6.31, 28.47], [0.18, 3.01, 28.33], [-3.49, 4.75, 27.83], [1.2, 5.28, 27.08], [-1.99, 7.03, 26.86], [-2.19, 2.85, 26.03], [3.27, 4.67, 24.98], [1.73, 5.87, 25.24], [-0.45, 3.27, 25.84], [-0.12, 6.44, 24.73], [-2.03, 6.99, 24.92], [0.17, 0.29, 26.17], [0.97, 3.78, 24.82], [-2.85, 5.39, 24.78]], "relaxed_positions_A": [[-2.26, 6.78, 6.65], [-4.51, 4.52, 6.65], [0.0, 0.0, 9.79], [2.26, 2.26, 9.78], [2.26, 2.26, 13.0], [0.0, 0.0, 13.0], [0.0, 0.0, 16.19], [2.26, 2.26, 16.19], [2.27, 2.3, 19.32], [-4.46, 4.54, 19.41], [-4.35, 4.59, 22.74], [2.36, 2.49, 22.34], [-2.26, 2.26, 6.65], [0.0, 4.52, 6.65], [0.0, 4.52, 9.79], [-2.26, 2.26, 9.78], [2.26, 6.78, 13.0], [0.0, 4.52, 13.0], [0.0, 4.52, 16.19], [2.26, 6.78, 16.19], [2.25, 6.73, 19.42], [-0.04, 4.5, 19.37], [-0.17, 4.5, 22.56], [2.22, 6.6, 22.7], [-0.32, 7.45, 49.4], [0.38, 4.83, 48.97], [-3.32, 3.63, 48.72], [-1.05, 6.23, 48.26], [1.73, 2.48, 48.25], [2.04, 5.56, 48.83], [-0.03, 3.22, 47.94], [-1.78, 4.33, 48.03], [-0.87, 1.73, 48.51], [-0.46, 6.54, 46.54], [0.21, 3.47, 46.05], [-3.86, 4.32, 45.28], [1.58, 5.87, 44.88], [0.04, 7.22, 44.77], [-2.29, 4.67, 44.51], [2.7, 3.28, 44.53], [0.99, 4.01, 44.41], [-1.39, 1.93, 44.08], [-0.67, 5.2, 43.89], [0.27, 2.44, 43.47], [0.29, 7.26, 42.75], [1.2, 4.51, 42.32], [-2.59, 3.25, 42.11], [-0.47, 5.7, 41.8], [-2.2, 6.38, 41.76], [2.76, 5.11, 41.67], [0.51, 2.52, 41.44], [-1.04, 3.83, 41.34], [-0.21, 0.98, 40.87], [0.11, 6.11, 40.08], [1.06, 3.19, 39.68], [-3.14, 3.8, 38.88], [2.21, 5.47, 38.41], [0.65, 6.78, 38.32], [-1.6, 4.21, 38.09], [-1.15, 7.43, 37.99], [1.64, 3.61, 37.96], [-0.77, 1.54, 37.64], [-0.03, 4.79, 37.44], [0.87, 2.04, 37.02], [0.9, 6.86, 36.29], [1.81, 4.1, 35.86], [-1.98, 2.84, 35.65], [0.14, 5.29, 35.34], [-1.59, 5.98, 35.3], [3.37, 4.71, 35.21], [1.12, 2.11, 34.98], [-0.43, 3.42, 34.89], [0.4, 0.57, 34.41], [0.72, 5.7, 33.62], [1.67, 2.79, 33.22], [-2.54, 3.4, 32.43], [2.82, 5.07, 31.96], [1.26, 6.37, 31.87], [-1.0, 3.8, 31.63], [-0.55, 7.02, 31.54], [2.25, 3.2, 31.51], [-0.16, 1.14, 31.19], [0.57, 4.38, 30.98], [1.48, 1.63, 30.56], [1.51, 6.45, 29.83], [2.47, 3.73, 29.4], [-1.36, 2.44, 29.21], [0.78, 4.89, 28.86], [-0.98, 5.49, 28.95], [4.02, 4.35, 28.71], [-2.65, 6.33, 28.51], [0.2, 3.0, 28.43], [-3.51, 4.83, 27.83], [1.23, 5.27, 27.11], [-1.97, 7.02, 26.88], [-2.27, 2.87, 26.05], [3.24, 4.64, 24.98], [1.7, 5.86, 25.26], [-0.58, 3.26, 25.64], [-0.14, 6.39, 24.75], [-2.03, 7.0, 24.95], [0.13, 0.27, 26.2], [0.95, 3.79, 24.84], [-2.94, 5.45, 24.85]], "largest_force_eV_per_A": 0.035}, "notes_on_the_results": {"warnings": ["In the slab of CuNbO₃, the elements' potentials have shifted from the bulk's by amounts that differ by 0.26 eV, and their mean places its edges.", "Alone, the slab of CuNbO₃ has states deep in its gap, as a face that isn't fully reconstructed does. Its bare levels, the dipole and the work may therefore be far from a real surface's, and so may the line-up where the crystals hardly bond.", "The joined cell has rearranged, moving an atom of Cu in CuNbO₃ by 1.6 Å, and another search could end elsewhere."]}, "run_times": ["structure search with the learned potential PET-MAD and D3 (104 atoms): 293 s on 16 vCPUs (AMD EPYC).", "r²SCAN+rVV10 potentials and edges of a bulk crystal in our DFT code, 2 runs (2 to 20 atoms): 5 to 20 s each on 16 vCPUs (AMD EPYC, Intel Xeon).", "HSE06 band edges of a bulk crystal in our DFT code (2 atoms): 8 s on 16 vCPUs (AMD EPYC).", "HSE06 band edges of a bulk crystal in our DFT code (20 atoms): 8 s on 60 vCPUs (AMD EPYC).", "r²SCAN+rVV10 relaxation of a slab in our DFT code, 5 runs (24 to 104 atoms): 38 to 1,420 s each on 16 vCPUs (Intel Xeon).", "r²SCAN+rVV10 single point of a slab in our DFT code, 5 runs (24 to 104 atoms): 21 to 492 s each on 16 vCPUs (Intel Xeon)."]}